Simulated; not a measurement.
{"formula": "KTi2V3O12", "space_group": "R-3c", "property": "Bader charges", "method": {"name": "r²SCAN, with Bader's analysis of the density", "program": "our DFT code", "known_error": "In our tests on over 100 crystals, our DFT code's and VASP's mean charges of an element differed by 0.01 e in the median, and by about 0.3 e at most, in perchlorates, where our DFT code's match a calculation with all the electrons."}, "notes": ["A Bader charge is not an oxidation state: in a salt it's usually smaller, and in an alloy it also counts how the atoms share the space.", "Our own script averages the atoms' charges, and gives any maximum of the density on a bond between two like atoms of a non-metal or metalloid to those atoms.", "The remaining notes are on the crystal's structure and ground state.", "In our tests on thirteen oxides of pentavalent V, the gap in r²SCAN was from 13% narrower than the measured one to 30% wider, and more often wider."], "structure": {"cell": {"a": 8.931, "c": 23.778}, "sites": [["K", "6b", 0, 0, 0], ["Ti", "12c", 0, 0, 0.1456], ["V", "18e", 0.2808, 0, 0.25], ["O", "36f", 0.0299, 0.1872, 0.9039], ["O", "36f", 0.0429, 0.1955, 0.1925]], "relaxed_in": "r²SCAN", "starting_structure": "a guess, made by putting other elements into another crystal's structure, and relaxing or resizing it with learned potentials"}, "values": {"mean_charges_e": {"K": 0.9, "Ti": 2.43, "V": 2.3, "O": -1.05}, "mean_basin_volumes_Å3": {"K": 21.2, "Ti": 6.8, "V": 7.7, "O": 17.0}}, "ground_state": {"method": "r²SCAN", "program": "our DFT code", "energy_above_hull_meV_per_atom": 0, "magnetic_order": "none"}, "notes_on_the_results": {"notes": ["The basins leave out 4% of the cell, where the density is under 0.001 electrons per bohr³."]}, "run_times": {"this_property": ["Our DFT code, r²SCAN single point with Bader charges (36 atoms, 108 k-points): 24 s on 16 vCPUs (Intel Xeon)."]}}